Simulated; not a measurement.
{"material": "I-42d CuGaS₂(110) on P2/c ScTaO₄(110)", "family": "junctions of semiconductors and insulators", "design": {"substrate": "ScTaO4", "film": "CuGaS2", "fit": 1}, "method": "One abrupt interface between two stoichiometric slabs in vacuum, at 0 K, with the film strained to the substrate. Indices are on the axes of each space group's standard setting. Each crystal was relaxed beforehand in r²SCAN+rVV10 in VASP. The learned potential PET-MAD ranked its faces and endings, and with D3 chose the arrangement, and but for magnetic metals and some other magnets set the film's thinning and inner displacements and each slab's far face, which DFT holds as they are. r²SCAN+rVV10 in our DFT code (PAW, 480 eV, dipole correction) relaxed up to 6 Å on each side of the interface, and the same atoms of each slab alone, for up to three pairs of endings. The values are those of the pair with the highest work of separation less the cost of its two cuts, which is the potential's less what the bare slabs gain in DFT. Band edges are those of the unstrained bulk crystals in HSE06, plus any spin–orbit shift from r²SCAN in VASP, lined up by the atoms' potentials in each slab's middle, and followed to the interface along any field there.", "check_against_measurements": {"summary": "The valence offsets were compared with published measurements on 103 pairs, whatever face was measured, and the conduction offsets on 40, many of them derived from measured gaps. They were 0.91 and 0.93 eV off (root mean square). Half of the valence offsets were within 0.38 eV, but 19 missed by over 1 eV, and the worst by 3.9 eV. Sorted afterwards, those with a face that is said to be made neutral by a partly filled plane, or with a warning of a field, did no better than predicting no change, and those with a gap of over 6 eV were about 1.2 eV off. The work and the dipole are unchecked. About a fifth of the library was added after this comparison: most of its magnets, ordered alloys and semimetals, every crystal of over 24 atoms, and those with Pr, Nd or a noble gas.", "properties": {"valence offset": {"bar": "missed, with a mean error in a change of 0.92 eV, against a bar of 0.35 and 1.76 for predicting no change", "least_change_taken_as_resolved": "0.95 eV"}, "conduction offset": {"bar": "missed, with a mean error in a change of 0.70 eV, against a bar of 0.35 and 1.42 for predicting no change", "least_change_taken_as_resolved": "0.95 eV"}}}, "known_limit": "Our DFT code often warns that a k-mesh, which is shifted off Γ, lacks the crystal's symmetry. For 107 bulk crystals with that warning, the HSE06 gaps were within 0.1 eV of VASP's. Its effect on the slabs is untested.", "warnings": ["Nothing tests how far the two crystals would react in time, or whether this interface could be grown. Other faces, endings or oxygen contents can give very different values."], "caution": "Some of these results are doubtful; see the notes after them.", "substrate": {"formula": "ScTaO4", "space_group": "P2/c", "lattice_lengths_A": [4.803, 5.675, 5.108], "face": "(110)", "cells_in_the_ending": 1, "outer_planes_before_relaxing": "ScTaO₂, O₂ at 0.8 Å, O₂ at 2.0 Å, ScTaO₂ at 2.7 Å", "on_the_relaxed_bare_face": "each element's outermost atom lies at a depth of 0.0 Å for O, 0.6 Å for Sc and 0.7 Å for Ta", "hse06_gap_eV": 5.79, "r2scan_rvv10_gap_without_spin_orbit_coupling_eV": 4.66, "spin_orbit_coupling_included": true, "bare_ionisation_energy_eV": 8.08, "bare_electron_affinity_eV": 2.29}, "film": {"formula": "CuGaS2", "space_group": "I-42d", "lattice_lengths_A": [5.306, 5.306, 10.462], "face": "(110)", "cells_in_the_ending": 1, "outer_planes_before_relaxing": "CuGaS₂, CuGaS₂ at 1.9 Å", "on_the_relaxed_bare_face": "each element's outermost atom lies at a depth of 0.0 Å for S, 0.9 Å for Ga and 0.9 Å for Cu", "note": "The lattice lengths are the unstrained crystal's, and the bare levels the strained film's.", "hse06_gap_eV": 2.18, "r2scan_rvv10_gap_without_spin_orbit_coupling_eV": 1.28, "spin_orbit_coupling_included": true, "bare_ionisation_energy_eV": 6.02, "bare_electron_affinity_eV": 3.84}, "fit": "2 cells of CuGaS₂(110) on 2 of ScTaO₄(110), with [1-10] along [1-10], in 76.0 Å² and 216 atoms; the film is strained by −0.5% and −2.7% in the plane and +1.6% along its normal", "values": {"valence_offset_eV": 3.02, "conduction_offset_eV": -0.59, "work_of_separation_J_per_m2": 1.01, "shortest_distance_across_A": 1.9, "interface_dipole_eV": 0.96, "alignment": "straddling (type I), with the lower conduction edge in CuGaS₂ and the higher valence edge in CuGaS₂"}, "standard_errors": {}, "definitions": {"valence_offset_eV": "The film's valence edge less the substrate's.", "conduction_offset_eV": "The film's conduction edge less the substrate's.", "work_of_separation_J_per_m2": "The energy to part the interface into two relaxed slabs, with the film still strained.", "shortest_distance_across_A": "The shortest distance between an atom of the substrate and one of the film.", "interface_dipole_eV": "How far joining raises the film's levels against the substrate's, from where a common vacuum level puts them."}, "search": ["the learned potential PET-MAD, with D3's dispersion, relaxed 32 placings, and has a work of separation of 0.98 J/m² for this one", "ScTaO₄ ends, before relaxing and in one cell of its face, in ScTaO₂, O₂ at 0.8 Å, O₂ at 2.0 Å, ScTaO₂ at 2.7 Å", "CuGaS₂ ends, before relaxing and in one cell of its face, in CuGaS₂, CuGaS₂ at 1.9 Å"], "other_endings": [], "bonding": "shortest distance across 1.90 Å (Ga–O, the film's atom first); contacts within 1.17 times their covalent radii and 0.7 Å of both atoms' shortest: Ga–O 2.6 per nm² at 1.90–1.94 Å, Cu–O 1.3 per nm² at 2.15 Å, S–Sc 2.6 per nm² at 2.69–2.84 Å, S–Ta 2.6 per nm² at 2.75–2.83 Å", "structure": {"cell_A": [[-0.122, 7.434, 0.0], [-10.217, 0.0, 0.0], [0.0, 0.0, 56.0]], "symbols": "O O Sc Ta O O O O Ta Sc O O O O Sc Ta O O O O Ta Sc O O O O Sc Ta O O O O Ta Sc O O O O Sc Ta O O O O Sc Ta O O O O Sc Ta O O O O Ta Sc O O O O Sc Ta O O O O Ta Sc O O O O Sc Ta O O O O Ta Sc O O O O Sc Ta O O O O Ta Sc O O O O Sc Ta O O O O Sc Ta O O O O Sc Ta O O O O Ta Sc O O S Cu Ga S S Cu Ga S S Cu Ga S S Cu Ga S S Cu Ga S S Cu Ga S S Cu Ga S S Cu Ga S S Cu Ga S S Cu Ga S S Cu Ga S S Cu Ga S S Cu Ga S S Cu Ga S S Cu Ga S S Cu Ga S S Cu Ga S S Cu Ga S S Cu Ga S S Cu Ga S S Cu Ga S S Cu Ga S S Cu Ga S S Cu Ga S", "substrate_atoms": 120, "positions_from_the_learned_potential_A": [[-3.29, 4.35, 7.52], [-3.74, 0.9, 7.45], [-3.51, 6.35, 8.09], [-3.76, 2.64, 8.2], [-5.49, 3.02, 8.61], [-1.76, 6.92, 8.71], [-2.88, 2.36, 9.83], [-4.5, 6.03, 9.85], [-1.08, 6.92, 10.43], [-1.08, 3.19, 10.48], [-0.23, 1.21, 10.68], [-1.99, 5.03, 10.72], [-2.73, 7.32, 11.49], [-4.44, 3.72, 11.53], [-3.61, 1.68, 11.75], [-3.64, 5.41, 11.75], [-0.16, 6.38, 12.28], [-1.89, 2.67, 12.4], [-2.89, 5.33, 13.48], [-4.57, 1.63, 13.58], [-1.09, 2.62, 14.11], [-1.16, 6.33, 14.11], [-0.33, 4.33, 14.32], [-2.02, 0.71, 14.35], [-2.73, 2.98, 15.17], [-4.53, 6.79, 15.21], [-3.71, 4.8, 15.41], [-3.65, 1.08, 15.41], [-0.17, 2.07, 15.95], [-1.98, 5.8, 16.05], [-2.89, 1.0, 17.14], [-4.69, 4.73, 17.24], [-1.22, 5.72, 17.78], [-1.16, 2.0, 17.78], [-0.33, 0.0, 17.98], [-2.14, 3.81, 18.01], [-2.85, 6.08, 18.84], [-4.53, 2.46, 18.87], [-3.71, 0.46, 19.08], [-3.77, 4.18, 19.08], [-0.29, 5.17, 19.61], [-1.98, 1.47, 19.71], [-2.95, 4.13, 20.78], [-4.7, 0.41, 20.92], [-1.23, 5.11, 21.44], [-1.22, 1.38, 21.43], [-0.44, 3.09, 21.67], [-2.24, 6.9, 21.7], [-2.86, 1.75, 22.46], [-4.64, 5.56, 22.54], [-3.77, 3.58, 22.63], [-3.89, 7.29, 22.73], [-0.34, 0.76, 23.39], [-2.05, 4.47, 23.45], [-3.19, 7.35, 24.44], [-4.63, 3.44, 24.42], [-1.23, 4.13, 25.09], [-1.33, 0.54, 25.13], [-1.71, 5.84, 25.99], [-1.85, 2.45, 25.65], [-8.39, 4.35, 7.52], [-8.85, 0.9, 7.45], [-8.62, 6.35, 8.09], [-8.87, 2.64, 8.2], [-0.38, 3.02, 8.61], [-6.87, 6.92, 8.71], [-7.98, 2.36, 9.83], [-9.61, 6.03, 9.85], [-6.19, 6.92, 10.43], [-6.19, 3.19, 10.48], [-5.34, 1.21, 10.68], [-7.1, 5.03, 10.72], [-7.84, 7.32, 11.49], [-9.55, 3.72, 11.53], [-8.72, 1.68, 11.75], [-8.75, 5.41, 11.75], [-5.27, 6.38, 12.28], [-7.0, 2.67, 12.4], [-7.99, 5.33, 13.48], [-9.68, 1.63, 13.58], [-6.2, 2.62, 14.11], [-6.26, 6.33, 14.11], [-5.44, 4.33, 14.32], [-7.13, 0.71, 14.35], [-7.83, 2.98, 15.17], [-9.64, 6.79, 15.21], [-8.82, 4.8, 15.41], [-8.76, 1.08, 15.41], [-5.28, 2.07, 15.95], [-7.09, 5.8, 16.05], [-7.99, 1.0, 17.14], [-9.8, 4.73, 17.24], [-6.32, 5.72, 17.78], [-6.26, 2.0, 17.78], [-5.44, 0.0, 17.98], [-7.25, 3.81, 18.01], [-7.96, 6.08, 18.84], [-9.64, 2.46, 18.87], [-8.82, 0.46, 19.08], [-8.88, 4.18, 19.08], [-5.4, 5.17, 19.61], [-7.09, 1.47, 19.71], [-8.1, 4.12, 20.81], [-9.81, 0.41, 20.93], [-6.36, 5.1, 21.45], [-6.34, 1.39, 21.43], [-5.54, 3.09, 21.61], [-7.36, 6.9, 21.69], [-7.98, 1.77, 22.47], [-9.74, 5.58, 22.54], [-8.9, 3.6, 22.71], [-8.98, 7.31, 22.76], [-5.46, 0.77, 23.33], [-7.13, 4.39, 23.43], [-8.22, 7.31, 24.43], [-9.78, 3.72, 24.52], [-6.18, 4.14, 25.04], [-6.33, 0.42, 25.1], [-6.17, 5.94, 25.53], [-7.02, 2.54, 25.84], [-1.91, 2.36, 48.21], [-0.93, 4.31, 47.66], [-6.13, 4.11, 47.68], [-6.98, 2.33, 48.55], [-9.46, 4.2, 46.24], [-7.95, 2.43, 46.48], [-3.12, 2.44, 46.3], [-9.43, 0.61, 46.27], [-6.92, 2.38, 44.4], [-5.67, 4.28, 44.38], [-0.54, 4.24, 44.38], [-1.85, 2.39, 44.38], [-9.45, 0.53, 42.48], [-8.23, 6.13, 42.48], [-8.18, 2.4, 42.49], [-9.51, 4.25, 42.48], [-1.81, 2.39, 40.58], [-0.54, 4.27, 40.58], [-5.66, 4.26, 40.57], [-6.93, 2.39, 40.58], [-9.51, 4.25, 38.67], [-8.17, 2.41, 38.67], [-8.24, 6.12, 38.68], [-9.45, 0.54, 38.67], [-6.92, 2.39, 36.77], [-5.65, 4.27, 36.77], [-0.55, 4.26, 36.76], [-1.82, 2.39, 36.77], [-9.45, 0.53, 34.86], [-8.23, 6.13, 34.86], [-8.18, 2.4, 34.87], [-9.51, 4.25, 34.86], [-1.81, 2.39, 32.96], [-5.59, 0.56, 32.96], [-5.66, 4.26, 32.95], [-6.93, 2.39, 32.96], [-9.49, 4.24, 31.08], [-8.16, 2.4, 31.04], [-8.23, 6.13, 31.05], [-9.45, 0.53, 31.04], [-6.96, 2.38, 29.12], [-5.63, 4.25, 29.17], [-5.57, 0.56, 29.09], [-1.77, 2.35, 29.19], [-9.59, 0.61, 27.02], [-8.64, 6.27, 27.72], [-8.28, 2.42, 27.24], [-9.6, 4.29, 27.3], [-7.08, 6.07, 48.21], [-5.98, 0.59, 47.66], [-0.96, 0.4, 47.68], [-1.93, 6.05, 48.55], [-4.29, 0.49, 46.24], [-2.9, 6.15, 46.48], [-8.29, 6.16, 46.3], [-4.38, 4.33, 46.27], [-1.87, 6.1, 44.4], [-0.5, 0.57, 44.38], [-5.59, 0.52, 44.38], [-7.02, 6.11, 44.38], [-4.4, 4.25, 42.48], [-3.06, 2.41, 42.48], [-3.13, 6.12, 42.49], [-4.34, 0.54, 42.48], [-6.98, 6.11, 40.58], [-5.59, 0.56, 40.58], [-0.49, 0.55, 40.57], [-1.88, 6.11, 40.58], [-4.34, 0.53, 38.67], [-3.13, 6.13, 38.67], [-3.07, 2.4, 38.68], [-4.4, 4.25, 38.67], [-1.87, 6.11, 36.77], [-0.48, 0.56, 36.77], [-5.59, 0.55, 36.76], [-6.99, 6.11, 36.77], [-4.4, 4.25, 34.86], [-3.06, 2.41, 34.86], [-3.13, 6.12, 34.87], [-4.34, 0.54, 34.86], [-6.98, 6.11, 32.96], [-0.54, 4.27, 32.96], [-0.49, 0.55, 32.95], [-1.88, 6.11, 32.96], [-4.37, 0.54, 31.04], [-3.15, 6.14, 31.07], [-3.07, 2.4, 31.05], [-4.4, 4.25, 31.07], [-1.91, 6.14, 29.18], [-0.39, 0.51, 29.05], [-0.59, 4.29, 29.23], [-6.97, 6.1, 29.15], [-4.48, 4.16, 27.25], [-3.16, 2.37, 27.43], [-3.17, 5.94, 27.25], [-4.32, 0.49, 27.16]], "relaxed_positions_A": [[-3.29, 4.35, 7.52], [-3.74, 0.9, 7.45], [-3.51, 6.35, 8.09], [-3.76, 2.64, 8.2], [-5.49, 3.02, 8.61], [-1.76, 6.92, 8.71], [-2.88, 2.36, 9.83], [-4.5, 6.03, 9.85], [-1.08, 6.92, 10.43], [-1.08, 3.19, 10.48], [-0.23, 1.21, 10.68], [-1.99, 5.03, 10.72], [-2.73, 7.32, 11.49], [-4.44, 3.72, 11.53], [-3.61, 1.68, 11.75], [-3.64, 5.41, 11.75], [-0.16, 6.38, 12.28], [-1.89, 2.67, 12.4], [-2.89, 5.33, 13.48], [-4.57, 1.63, 13.58], [-1.09, 2.62, 14.11], [-1.16, 6.33, 14.11], [-0.33, 4.33, 14.32], [-2.02, 0.71, 14.35], [-2.73, 2.98, 15.17], [-4.53, 6.79, 15.21], [-3.71, 4.8, 15.41], [-3.65, 1.08, 15.41], [-0.17, 2.07, 15.95], [-1.98, 5.8, 16.05], [-2.89, 1.0, 17.14], [-4.69, 4.73, 17.24], [-1.22, 5.72, 17.78], [-1.16, 2.0, 17.78], [-0.33, 0.0, 17.98], [-2.14, 3.81, 18.01], [-2.85, 6.08, 18.84], [-4.53, 2.46, 18.87], [-3.71, 0.46, 19.08], [-3.77, 4.18, 19.08], [-0.29, 5.17, 19.61], [-1.98, 1.47, 19.71], [-2.95, 4.12, 20.78], [-4.7, 0.4, 20.9], [-1.22, 5.1, 21.46], [-1.22, 1.37, 21.43], [-0.44, 3.07, 21.67], [-2.25, 6.88, 21.69], [-2.86, 1.74, 22.45], [-4.64, 5.55, 22.53], [-3.77, 3.57, 22.64], [-3.89, 7.28, 22.72], [-0.35, 0.74, 23.37], [-2.04, 4.46, 23.45], [-3.2, 7.33, 24.43], [-4.65, 3.42, 24.41], [-1.23, 4.11, 25.11], [-1.33, 0.51, 25.12], [-1.73, 5.83, 25.96], [-1.87, 2.43, 25.63], [-8.39, 4.35, 7.52], [-8.85, 0.9, 7.45], [-8.62, 6.35, 8.09], [-8.87, 2.64, 8.2], [-0.38, 3.02, 8.61], [-6.87, 6.92, 8.71], [-7.98, 2.36, 9.83], [-9.61, 6.03, 9.85], [-6.19, 6.92, 10.43], [-6.19, 3.19, 10.48], [-5.34, 1.21, 10.68], [-7.1, 5.03, 10.72], [-7.84, 7.32, 11.49], [-9.55, 3.72, 11.53], [-8.72, 1.68, 11.75], [-8.75, 5.41, 11.75], [-5.27, 6.38, 12.28], [-7.0, 2.67, 12.4], [-7.99, 5.33, 13.48], [-9.68, 1.63, 13.58], [-6.2, 2.62, 14.11], [-6.26, 6.33, 14.11], [-5.44, 4.33, 14.32], [-7.13, 0.71, 14.35], [-7.83, 2.98, 15.17], [-9.64, 6.79, 15.21], [-8.82, 4.8, 15.41], [-8.76, 1.08, 15.41], [-5.28, 2.07, 15.95], [-7.09, 5.8, 16.05], [-7.99, 1.0, 17.14], [-9.8, 4.73, 17.24], [-6.32, 5.72, 17.78], [-6.26, 2.0, 17.78], [-5.44, 0.0, 17.98], [-7.25, 3.81, 18.01], [-7.96, 6.08, 18.84], [-9.64, 2.46, 18.87], [-8.82, 0.46, 19.08], [-8.88, 4.18, 19.08], [-5.4, 5.17, 19.61], [-7.09, 1.47, 19.71], [-8.1, 4.12, 20.8], [-9.81, 0.4, 20.91], [-6.36, 5.08, 21.46], [-6.33, 1.37, 21.44], [-5.53, 3.07, 21.61], [-7.36, 6.88, 21.68], [-7.98, 1.75, 22.46], [-9.74, 5.57, 22.54], [-8.9, 3.59, 22.72], [-8.98, 7.3, 22.76], [-5.47, 0.75, 23.32], [-7.12, 4.37, 23.43], [-8.22, 7.3, 24.42], [-9.79, 3.68, 24.51], [-6.18, 4.12, 25.06], [-6.33, 0.41, 25.11], [-6.19, 5.93, 25.52], [-7.04, 2.52, 25.82], [-1.95, 2.33, 48.2], [-0.97, 4.28, 47.66], [-6.17, 4.09, 47.67], [-7.02, 2.31, 48.54], [-9.51, 4.18, 46.23], [-7.99, 2.41, 46.48], [-3.17, 2.41, 46.29], [-9.47, 0.58, 46.26], [-6.96, 2.35, 44.4], [-5.71, 4.26, 44.37], [-0.59, 4.21, 44.37], [-1.89, 2.36, 44.38], [-9.5, 0.5, 42.47], [-8.28, 6.1, 42.47], [-8.23, 2.38, 42.48], [-9.55, 4.23, 42.47], [-1.86, 2.37, 40.57], [-0.59, 4.25, 40.57], [-5.7, 4.24, 40.57], [-6.97, 2.36, 40.57], [-9.56, 4.22, 38.66], [-8.22, 2.39, 38.66], [-8.29, 6.1, 38.67], [-9.49, 0.51, 38.66], [-6.97, 2.37, 36.76], [-5.69, 4.25, 36.76], [-0.59, 4.24, 36.76], [-1.87, 2.36, 36.76], [-9.5, 0.5, 34.85], [-8.28, 6.1, 34.85], [-8.23, 2.38, 34.86], [-9.55, 4.23, 34.85], [-1.86, 2.37, 32.95], [-5.63, 0.53, 32.95], [-5.7, 4.24, 32.95], [-6.97, 2.36, 32.95], [-9.53, 4.22, 31.07], [-8.22, 2.37, 31.04], [-8.27, 6.11, 31.05], [-9.5, 0.5, 31.03], [-7.0, 2.36, 29.11], [-5.7, 4.23, 29.15], [-5.61, 0.55, 29.08], [-1.82, 2.34, 29.18], [-9.63, 0.6, 27.01], [-8.66, 6.26, 27.67], [-8.32, 2.4, 27.23], [-9.64, 4.28, 27.29], [-7.12, 6.05, 48.2], [-6.02, 0.57, 47.66], [-1.0, 0.37, 47.67], [-1.97, 6.02, 48.54], [-4.34, 0.46, 46.23], [-2.94, 6.12, 46.48], [-8.34, 6.13, 46.29], [-4.43, 4.3, 46.26], [-1.91, 6.07, 44.4], [-0.54, 0.54, 44.37], [-5.64, 0.5, 44.37], [-7.06, 6.08, 44.38], [-4.45, 4.22, 42.47], [-3.11, 2.39, 42.47], [-3.18, 6.1, 42.48], [-4.38, 0.51, 42.47], [-7.03, 6.09, 40.57], [-5.63, 0.53, 40.57], [-0.53, 0.52, 40.57], [-1.93, 6.08, 40.57], [-4.39, 0.5, 38.66], [-3.17, 6.1, 38.66], [-3.12, 2.38, 38.67], [-4.44, 4.23, 38.66], [-1.92, 6.09, 36.76], [-0.53, 0.53, 36.76], [-5.64, 0.52, 36.76], [-7.03, 6.08, 36.76], [-4.45, 4.22, 34.85], [-3.11, 2.39, 34.85], [-3.18, 6.1, 34.86], [-4.38, 0.51, 34.85], [-7.03, 6.09, 32.95], [-0.59, 4.25, 32.95], [-0.53, 0.52, 32.95], [-1.93, 6.08, 32.95], [-4.41, 0.52, 31.03], [-3.2, 6.12, 31.06], [-3.12, 2.38, 31.05], [-4.45, 4.23, 31.05], [-1.96, 6.12, 29.17], [-0.45, 0.49, 29.04], [-0.64, 4.27, 29.23], [-7.01, 6.08, 29.14], [-4.51, 4.14, 27.25], [-3.15, 2.38, 27.35], [-3.2, 5.94, 27.23], [-4.35, 0.48, 27.15]], "largest_force_eV_per_A": 0.079}, "notes_on_the_results": {"warnings": ["The joined cell has rearranged, moving an atom of O in ScTaO₄ by 1.4 Å, and another search could end elsewhere."]}, "run_times": ["structure search with the learned potential PET-MAD and D3 (216 atoms): 577 s on 16 vCPUs (AMD EPYC).", "r²SCAN+rVV10 potentials and edges of a bulk crystal in our DFT code, 2 runs (8 to 12 atoms): 5 to 7 s each on 16 vCPUs (AMD EPYC).", "HSE06 band edges of a bulk crystal in our DFT code, 2 runs (8 to 12 atoms): 11 s each on 16 vCPUs (AMD EPYC).", "r²SCAN+rVV10 relaxation of a slab in our DFT code, 3 runs (96 to 216 atoms): 68 to 1,282 s each on 16 vCPUs (AMD EPYC, Intel Xeon).", "r²SCAN+rVV10 single point of a slab in our DFT code, 3 runs (96 to 216 atoms): 81 to 547 s each on 16 vCPUs (Intel Xeon)."]}